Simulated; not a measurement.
{"material": "P-6m2 ZrTe(10-10) on I-42d CuInS₂(110)", "family": "metals on semiconductors and insulators", "design": {"substrate": "CuInS2", "film": "ZrTe", "fit": 1}, "method": "One abrupt interface between two stoichiometric slabs in vacuum, at 0 K, with the film strained to the substrate. Indices are on the axes of each space group's standard setting. Each crystal was relaxed beforehand in r²SCAN+rVV10 in VASP. The learned potential PET-MAD ranked its faces and endings, and with D3 chose the arrangement, and but for magnetic metals and some other magnets set the film's thinning and inner displacements and each slab's far face, which DFT holds as they are. r²SCAN+rVV10 in our DFT code (PAW, 480 eV, dipole correction) relaxed up to 6 Å on each side of the interface, and the same atoms of each slab alone, for up to three pairs of endings. The values are those of the pair with the highest work of separation less the cost of its two cuts, which is the potential's less what the bare slabs gain in DFT. Band edges are those of the unstrained bulk crystals in HSE06, plus any spin–orbit shift from r²SCAN in VASP, lined up by the atoms' potentials in each slab's middle, and followed to the interface along any field there.", "check_against_measurements": {"summary": "The barriers were compared with published measurements on 249 pairs, whatever face was measured and with a pair's two barriers related by its measured gap, and were 0.45 eV off for electrons and 0.53 for holes (root mean square), with the largest misses on wide gaps. Their differences between two substrates under one metal beat predicting none, though for electrons only narrowly without the gaps of over 5 eV, but those between two metals on one substrate didn't: they were 0.44 eV off against 0.38, though 70% of those measured at 0.2 eV or more had the right sign. The works were compared with those of 62 pairs, mostly from liquid drops on ceramics or glass and then raised by 28% (the median by which the solid metals' calculated surface energies exceed their liquids' measured surface tensions), and were 0.76 J/m² too high on average, most of all on nitrides, SiC and diamond, and their differences were worse than predicting none (1.04 against 0.54 J/m²). The dipole is unchecked. Where two metals' barriers were calculated to differ by 0.65 eV or more, the measured difference was typically a third of that, so a ranking of metals is the calculation's, and may not hold in real contacts. The 25 electron barriers that were calculated at 0.6 eV or less, with 1.5 eV or more for holes, were 0.5 eV too low on average. About a fifth of the library was added after this comparison: most of its magnets, ordered alloys and semimetals, every crystal of over 24 atoms, and those with Pr, Nd or a noble gas. Eleven electron barriers with those metals, seven of them Cr's, were then 0.77 eV off, or 0.43 without Cr on BN, which was 2.2 eV too low. Three more were stopped unfinished.", "properties": {"electron barrier": {"bar": "missed, with an error in a change of substrate of 0.63 eV, against a bar of 0.40 and 1.31 for predicting no change", "least_change_taken_as_resolved": "0.65 eV"}, "hole barrier": {"bar": "missed, with an error in a change of substrate of 0.80 eV, against a bar of 0.40 and 1.71 for predicting no change", "least_change_taken_as_resolved": "0.8 eV"}}, "failed": {"a barrier's change between two metals on one substrate": "an error of 0.44 eV, against a bar of 0.40 and 0.38 for predicting no change", "work of separation": "an error in a change of 1.04 J/m², against a bar of 0.45 and 0.54 for predicting no change"}}, "known_limit": "Against measurements of liquid metals on crystals with a gap, this method's works of separation did worse than predicting no change. They are those of ideal, clean faces, and can be many times the measured ones, above all on diamond, SiC and nitrides. Our DFT code often warns that a k-mesh, which is shifted off Γ, lacks the crystal's symmetry. For 107 bulk crystals with that warning, the HSE06 gaps were within 0.1 eV of VASP's. Its effect on the slabs is untested.", "warnings": ["Nothing tests how far the two crystals would react in time, or whether this interface could be grown. Other faces, endings or oxygen contents can give very different values."], "substrate": {"formula": "CuInS2", "space_group": "I-42d", "lattice_lengths_A": [5.497, 5.497, 11.102], "face": "(110)", "cells_in_the_ending": 1, "outer_planes_before_relaxing": "CuInS₂, CuInS₂ at 2.1 Å", "on_the_relaxed_bare_face": "each element's outermost atom lies at a depth of 0.0 Å for S, 0.7 Å for In and 0.8 Å for Cu", "hse06_gap_eV": 1.19, "r2scan_rvv10_gap_without_spin_orbit_coupling_eV": 0.36, "spin_orbit_coupling_included": true, "bare_ionisation_energy_eV": 5.82, "bare_electron_affinity_eV": 4.64}, "film": {"formula": "ZrTe", "space_group": "P-6m2", "lattice_lengths_A": [3.785, 3.785, 3.873], "face": "(10-10)", "cells_in_the_ending": 1, "outer_planes_before_relaxing": "Te, Zr at 1.1 Å", "on_the_relaxed_bare_face": "each element's outermost atom lies at a depth of 0.0 Å for Te and 1.3 Å for Zr", "note": "The lattice lengths are the unstrained crystal's, and the bare levels the strained film's.", "bare_work_function_eV": 4.58}, "fit": "6 cells of ZrTe(10-10) on 2 of CuInS₂(110), with [0001] along [1-10], in 86.3 Å² and 144 atoms; the film is strained by +0.4% and −2.2% in the plane and +0.8% along its normal", "values": {"electron_barrier_eV": 0.41, "hole_barrier_eV": 0.77, "work_of_separation_J_per_m2": 0.36, "shortest_distance_across_A": 3.01, "interface_dipole_eV": -0.47}, "standard_errors": {}, "definitions": {"electron_barrier_eV": "The substrate's conduction edge less the Fermi level.", "hole_barrier_eV": "The Fermi level less the substrate's valence edge.", "work_of_separation_J_per_m2": "The energy to part the interface into two relaxed slabs, with the film still strained.", "shortest_distance_across_A": "The shortest distance between an atom of the substrate and one of the film.", "interface_dipole_eV": "How far joining raises the film's levels against the substrate's, from where a common vacuum level puts them."}, "search": ["the learned potential PET-MAD, with D3's dispersion, relaxed 32 placings, and has a work of separation of 0.41 J/m² for this one", "CuInS₂ ends, before relaxing and in one cell of its face, in CuInS₂, CuInS₂ at 2.1 Å", "ZrTe ends, before relaxing and in one cell of its face, in Te, Zr at 1.1 Å"], "other_endings": [], "bonding": "shortest distance across 3.01 Å (Te–In, the film's atom first); contacts within 1.17 times their covalent radii and 0.7 Å of both atoms' shortest: Te–In 2.3 per nm² at 3.01–3.09 Å, Te–Cu 1.2 per nm² at 3.13 Å", "structure": {"cell_A": [[4.459, 6.368, 0.0], [-9.094, 6.368, 0.0], [0.0, 0.0, 50.4]], "symbols": "S Cu In S S Cu In S S Cu In S S Cu In S S Cu In S S Cu In S S Cu In S S Cu In S S Cu In S S Cu In S S Cu In S S Cu In S S Cu In S S Cu In S S Cu In S S Cu In S S Cu In S S Cu In S S Cu In S S Cu In S S Cu In S S Cu In S S Cu In S S Cu In S Zr Te Zr Te Zr Te Zr Te Zr Te Zr Te Zr Te Zr Te Zr Te Zr Te Zr Te Zr Te Zr Te Zr Te Zr Te Zr Te Zr Te Zr Te Zr Te Zr Te Zr Te Zr Te Zr Te Zr Te", "substrate_atoms": 96, "positions_from_the_learned_potential_A": [[-3.39, 7.21, 7.76], [-0.85, 2.98, 8.43], [1.35, 6.0, 8.36], [1.05, 3.77, 7.63], [-4.75, 10.28, 9.7], [2.06, 3.31, 9.61], [-2.25, 6.4, 9.78], [-6.77, 7.34, 9.92], [1.14, 4.06, 11.61], [-5.69, 6.37, 11.72], [-1.18, 3.18, 11.72], [-3.5, 7.07, 11.84], [-6.91, 7.07, 13.55], [0.0, 0.0, 13.66], [2.23, 3.18, 13.66], [-4.55, 10.44, 13.78], [-3.39, 7.26, 15.5], [-1.16, 3.18, 15.61], [-5.71, 6.37, 15.61], [1.03, 3.89, 15.72], [-4.68, 10.26, 17.44], [-6.86, 9.55, 17.55], [0.0, 0.0, 17.55], [-6.78, 7.26, 17.66], [1.16, 4.07, 19.38], [-5.71, 6.37, 19.5], [-1.16, 3.18, 19.5], [-3.52, 7.07, 19.61], [-6.91, 7.07, 21.33], [0.0, 0.0, 21.44], [-6.86, 9.55, 21.44], [-4.55, 10.44, 21.55], [-3.39, 7.26, 23.27], [-1.16, 3.18, 23.38], [-5.71, 6.37, 23.38], [1.03, 3.89, 23.5], [-4.62, 10.21, 25.23], [-6.79, 9.48, 25.26], [-4.59, 12.68, 25.29], [-6.73, 7.2, 25.48], [1.14, 4.1, 26.96], [-5.78, 6.42, 27.47], [-1.13, 3.18, 27.06], [-3.53, 7.07, 27.52], [-7.0, 7.16, 29.23], [-8.97, 6.36, 28.69], [2.11, 3.2, 29.05], [-4.74, 10.58, 29.24], [-1.08, 0.84, 7.76], [-3.17, 9.35, 8.43], [-5.43, 6.0, 8.36], [-1.27, 10.14, 7.63], [-2.43, 3.92, 9.7], [-4.72, 3.31, 9.61], [-9.03, 6.4, 9.78], [0.01, 7.34, 9.92], [-5.64, 4.06, 11.61], [1.09, 6.37, 11.72], [-3.5, 9.55, 11.72], [3.27, 7.07, 11.84], [-0.13, 7.07, 13.55], [-2.32, 6.37, 13.66], [-4.55, 3.18, 13.66], [-2.23, 4.07, 13.78], [-1.07, 0.89, 15.5], [-3.48, 9.55, 15.61], [1.07, 6.37, 15.61], [-1.29, 10.26, 15.72], [-2.36, 3.89, 17.44], [-0.09, 9.55, 17.55], [-2.32, 6.37, 17.55], [-0.0, 7.26, 17.66], [-5.62, 4.07, 19.38], [1.07, 6.37, 19.5], [-3.48, 9.55, 19.5], [3.26, 7.07, 19.61], [-0.13, 7.07, 21.33], [-2.32, 6.37, 21.44], [-0.09, 9.55, 21.44], [-2.23, 4.07, 21.55], [-1.07, 0.89, 23.27], [-3.48, 9.55, 23.38], [1.07, 6.37, 23.38], [-1.29, 10.26, 23.5], [-2.45, 3.95, 25.13], [-4.64, 3.25, 25.43], [-2.38, 6.42, 25.39], [-0.07, 7.31, 25.39], [-5.63, 4.09, 27.33], [0.93, 6.37, 27.21], [-3.5, 9.57, 27.38], [3.14, 7.1, 27.19], [0.12, 6.86, 29.24], [-1.96, 6.17, 28.89], [0.17, 9.26, 29.06], [-2.06, 3.94, 29.18], [2.17, 5.61, 42.77], [-2.69, 1.89, 41.92], [-5.41, 10.91, 39.72], [-1.18, 0.83, 38.58], [2.16, 5.61, 36.39], [1.77, 8.25, 35.22], [-5.4, 10.94, 33.11], [-1.16, 0.82, 31.72], [-0.06, 2.43, 42.77], [-0.46, 5.08, 41.92], [-7.64, 7.73, 39.72], [1.05, 4.01, 38.58], [-0.08, 2.44, 36.39], [-0.45, 5.08, 35.22], [-7.65, 7.7, 33.09], [1.09, 3.99, 31.75], [-0.86, 7.73, 42.77], [-5.72, 4.02, 41.92], [0.65, 6.67, 39.72], [-4.21, 2.95, 38.58], [-0.84, 7.72, 36.42], [-5.73, 4.02, 35.35], [0.66, 6.66, 33.01], [-4.29, 3.03, 31.98], [-3.09, 4.55, 42.77], [-3.49, 7.2, 41.92], [-1.58, 3.48, 39.72], [-1.98, 6.14, 38.58], [-3.07, 4.53, 36.42], [-3.5, 7.2, 35.37], [-1.56, 3.47, 33.04], [-2.06, 6.18, 31.89], [-3.89, 9.86, 42.77], [-8.75, 6.14, 41.92], [-2.38, 8.79, 39.72], [-7.24, 5.08, 38.58], [-3.92, 9.87, 36.43], [-8.76, 6.15, 35.28], [-2.43, 8.8, 33.23], [-2.74, 11.41, 31.92], [-6.12, 6.67, 42.77], [-6.52, 9.32, 41.92], [-4.61, 5.61, 39.72], [-5.01, 8.26, 38.58], [-6.14, 6.68, 36.43], [-6.54, 9.33, 35.26], [-4.65, 5.67, 33.24], [-4.98, 8.25, 31.93]], "relaxed_positions_A": [[-3.39, 7.21, 7.76], [-0.85, 2.98, 8.43], [1.35, 6.0, 8.36], [1.05, 3.77, 7.63], [-4.75, 10.28, 9.7], [2.06, 3.31, 9.61], [-2.25, 6.4, 9.78], [-6.77, 7.34, 9.92], [1.14, 4.06, 11.61], [-5.69, 6.37, 11.72], [-1.18, 3.18, 11.72], [-3.5, 7.07, 11.84], [-6.91, 7.07, 13.55], [0.0, 0.0, 13.66], [2.23, 3.18, 13.66], [-4.55, 10.44, 13.78], [-3.39, 7.26, 15.5], [-1.16, 3.18, 15.61], [-5.71, 6.37, 15.61], [1.03, 3.89, 15.72], [-4.68, 10.26, 17.44], [-6.86, 9.55, 17.55], [0.0, 0.0, 17.55], [-6.78, 7.26, 17.66], [1.16, 4.07, 19.38], [-5.71, 6.37, 19.5], [-1.16, 3.18, 19.5], [-3.52, 7.07, 19.61], [-6.91, 7.07, 21.33], [0.0, 0.0, 21.44], [-6.86, 9.55, 21.44], [-4.55, 10.44, 21.55], [-3.39, 7.26, 23.27], [-1.16, 3.18, 23.38], [-5.71, 6.37, 23.38], [1.03, 3.89, 23.5], [-4.63, 10.21, 25.23], [-6.8, 9.49, 25.27], [-4.59, 12.68, 25.28], [-6.74, 7.21, 25.48], [1.14, 4.12, 26.98], [-5.78, 6.42, 27.49], [-1.12, 3.18, 27.08], [-3.54, 7.07, 27.5], [-7.0, 7.14, 29.26], [-8.93, 6.33, 28.66], [2.15, 3.16, 29.01], [-4.72, 10.57, 29.26], [-1.08, 0.84, 7.76], [-3.17, 9.35, 8.43], [-5.43, 6.0, 8.36], [-1.27, 10.14, 7.63], [-2.43, 3.92, 9.7], [-4.72, 3.31, 9.61], [-9.03, 6.4, 9.78], [0.01, 7.34, 9.92], [-5.64, 4.06, 11.61], [1.09, 6.37, 11.72], [-3.5, 9.55, 11.72], [3.27, 7.07, 11.84], [-0.13, 7.07, 13.55], [-2.32, 6.37, 13.66], [-4.55, 3.18, 13.66], [-2.23, 4.07, 13.78], [-1.07, 0.89, 15.5], [-3.48, 9.55, 15.61], [1.07, 6.37, 15.61], [-1.29, 10.26, 15.72], [-2.36, 3.89, 17.44], [-0.09, 9.55, 17.55], [-2.32, 6.37, 17.55], [-0.0, 7.26, 17.66], [-5.62, 4.07, 19.38], [1.07, 6.37, 19.5], [-3.48, 9.55, 19.5], [3.26, 7.07, 19.61], [-0.13, 7.07, 21.33], [-2.32, 6.37, 21.44], [-0.09, 9.55, 21.44], [-2.23, 4.07, 21.55], [-1.07, 0.89, 23.27], [-3.48, 9.55, 23.38], [1.07, 6.37, 23.38], [-1.29, 10.26, 23.5], [-2.44, 3.94, 25.15], [-4.62, 3.25, 25.41], [-2.38, 6.41, 25.37], [-0.06, 7.31, 25.41], [-5.62, 4.1, 27.31], [0.96, 6.4, 27.24], [-3.49, 9.56, 27.37], [3.15, 7.09, 27.2], [0.1, 6.85, 29.26], [-1.96, 6.17, 28.83], [0.19, 9.23, 29.0], [-2.07, 3.95, 29.21], [2.17, 5.61, 42.78], [-2.69, 1.89, 41.93], [-5.41, 10.91, 39.73], [-1.17, 0.83, 38.59], [2.17, 5.61, 36.38], [1.78, 8.25, 35.25], [-5.38, 10.92, 33.13], [-1.15, 0.82, 31.79], [-0.06, 2.42, 42.78], [-0.46, 5.08, 41.93], [-7.64, 7.73, 39.73], [1.06, 4.01, 38.59], [-0.07, 2.43, 36.38], [-0.45, 5.07, 35.24], [-7.63, 7.7, 33.12], [1.09, 3.99, 31.78], [-0.86, 7.73, 42.78], [-5.72, 4.01, 41.93], [0.66, 6.67, 39.73], [-4.2, 2.95, 38.59], [-0.83, 7.71, 36.41], [-5.72, 4.01, 35.37], [0.67, 6.66, 33.05], [-4.27, 3.01, 32.01], [-3.09, 4.55, 42.78], [-3.49, 7.2, 41.93], [-1.57, 3.48, 39.73], [-1.97, 6.14, 38.59], [-3.06, 4.52, 36.41], [-3.49, 7.19, 35.39], [-1.56, 3.47, 33.07], [-2.04, 6.17, 31.96], [-3.89, 9.85, 42.78], [-8.75, 6.14, 41.93], [-2.38, 8.79, 39.73], [-7.24, 5.07, 38.59], [-3.91, 9.86, 36.42], [-8.76, 6.14, 35.29], [-2.41, 8.78, 33.27], [-2.72, 11.4, 31.99], [-6.12, 6.67, 42.78], [-6.52, 9.32, 41.93], [-4.6, 5.61, 39.73], [-5.01, 8.26, 38.59], [-6.14, 6.68, 36.42], [-6.53, 9.32, 35.27], [-4.62, 5.64, 33.27], [-4.97, 8.24, 31.98]], "largest_force_eV_per_A": 0.02}, "run_times": ["structure search with the learned potential PET-MAD and D3 (144 atoms): 360 s on 16 vCPUs (AMD EPYC).", "r²SCAN+rVV10 potentials and edges of a bulk crystal in our DFT code (8 atoms): 5 s on 16 vCPUs (AMD EPYC).", "HSE06 band edges of a bulk crystal in our DFT code (8 atoms): 9 s on 16 vCPUs (AMD EPYC).", "r²SCAN+rVV10 relaxation of a slab in our DFT code, 2 runs (96 to 144 atoms): 71 to 618 s each on 16 vCPUs (AMD EPYC, Intel Xeon).", "r²SCAN+rVV10 single point of a slab in our DFT code (144 atoms): 453 s on 60 vCPUs (Intel Xeon).", "r²SCAN+rVV10 single point of a slab in our DFT code (96 atoms): 121 s on 16 vCPUs (AMD EPYC).", "r²SCAN+rVV10 relaxation of a slab in our DFT code (48 atoms): 371 s on 16 vCPUs (Intel Xeon).", "r²SCAN+rVV10 single point of a slab in our DFT code (48 atoms): 225 s on 16 vCPUs (Intel Xeon)."]}